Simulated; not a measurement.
{"series": "Pairs of Se on a site of As with a defect on a site of Ga in zinc-blende GaAs, at the charge -1", "what_changes": "the partner", "about": "These values are gathered from the members' own records, and the series may have further members that aren't given here. A pair of members is compared in the methods that have both. The methods disagree on it if two put it in opposite orders, each by more than any stated margin, and it's otherwise too close to tell if one is within that margin. Signs are counted likewise. A percentage is null where the mean size is within the margin. Agreement between methods doesn't show that they're right.", "quantities": [{"quantity": "the relaxation volume with the Fermi level tied to the valence band's edge, in Å³", "methods_and_checks": ["Plane-wave PAW DFT, from supercells' stresses, with each method on its own lattice. Against measurements, and as a share of their mean size, HSE06 missed the volumes of 12 dopants in Si, Ge, GaAs and diamond by 20% on average, the pressure shifts of 16 levels in Si, Ge, GaAs and InP by 19%, and the traceless dipoles of 6 defects in Si and diamond by 26%, with every clear sign right. Most of those levels' shifts are largely the band's own. No other host was checked, and so no oxide or nitride."], "members": [{"member": "Cu on a site of Ga", "HSE06": -3.0, "DD-r²SCAN": -3.3, "r²SCAN": -3.7}, {"member": "a vacancy of Ga", "HSE06": -11.2, "DD-r²SCAN": -11.0, "r²SCAN": -12.4}], "agreement": {"margin": 0.7, "all methods": {"on_each_member's_sign": {"agree": 2, "disagree": 0}, "on_each_pair's_order": {"agree": 1, "disagree": 0}}, "DD-r²SCAN against HSE06": {"on_each_member's_sign": {"agree": 2, "disagree": 0}, "on_each_pair's_order": {"agree": 1, "disagree": 0}, "mean_difference": -0.05, "mean_absolute_difference_as_percent_of_the_mean_size": 3.5, "mean_absolute_difference_in_changes_between_members_as_percent_of_their_mean_size": 6.1}, "r²SCAN against HSE06": {"on_each_member's_sign": {"agree": 2, "disagree": 0}, "on_each_pair's_order": {"agree": 1, "disagree": 0}, "mean_difference": -0.95, "mean_absolute_difference_as_percent_of_the_mean_size": 13.4, "mean_absolute_difference_in_changes_between_members_as_percent_of_their_mean_size": 6.1}}}]}